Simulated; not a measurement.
{"material": "Pm-3m NdB₆(111) on P-31m CaSb₂O₆(11-20)", "family": "metals on semiconductors and insulators", "design": {"substrate": "CaSb2O6", "film": "NdB6", "fit": 1}, "method": "One abrupt interface between two stoichiometric slabs in vacuum, at 0 K, with the film strained to the substrate. Indices are on the axes of each space group's standard setting. Each crystal was relaxed beforehand in r²SCAN+rVV10 in VASP. The learned potential PET-MAD ranked its faces and endings, and with D3 chose the arrangement, and but for magnetic metals and some other magnets set the film's thinning and inner displacements and each slab's far face, which DFT holds as they are. r²SCAN+rVV10 in our DFT code (PAW, 480 eV, dipole correction) relaxed up to 6 Å on each side of the interface, and the same atoms of each slab alone, for up to three pairs of endings. The values are those of the pair with the highest work of separation less the cost of its two cuts, which is the potential's less what the bare slabs gain in DFT. Band edges are those of the unstrained bulk crystals in HSE06, plus any spin–orbit shift from r²SCAN in VASP, lined up by the atoms' potentials in each slab's middle, and followed to the interface along any field there.", "check_against_measurements": {"summary": "The barriers were compared with published measurements on 249 pairs, whatever face was measured and with a pair's two barriers related by its measured gap, and were 0.45 eV off for electrons and 0.53 for holes (root mean square), with the largest misses on wide gaps. Their differences between two substrates under one metal beat predicting none, though for electrons only narrowly without the gaps of over 5 eV, but those between two metals on one substrate didn't: they were 0.44 eV off against 0.38, though 70% of those measured at 0.2 eV or more had the right sign. The works were compared with those of 62 pairs, mostly from liquid drops on ceramics or glass and then raised by 28% (the median by which the solid metals' calculated surface energies exceed their liquids' measured surface tensions), and were 0.76 J/m² too high on average, most of all on nitrides, SiC and diamond, and their differences were worse than predicting none (1.04 against 0.54 J/m²). The dipole is unchecked. Where two metals' barriers were calculated to differ by 0.65 eV or more, the measured difference was typically a third of that, so a ranking of metals is the calculation's, and may not hold in real contacts. The 25 electron barriers that were calculated at 0.6 eV or less, with 1.5 eV or more for holes, were 0.5 eV too low on average. About a fifth of the library was added after this comparison: most of its magnets, ordered alloys and semimetals, every crystal of over 24 atoms, and those with Pr, Nd or a noble gas. Eleven electron barriers with those metals, seven of them Cr's, were then 0.77 eV off, or 0.43 without Cr on BN, which was 2.2 eV too low. Three more were stopped unfinished.", "properties": {"electron barrier": {"bar": "missed, with an error in a change of substrate of 0.63 eV, against a bar of 0.40 and 1.31 for predicting no change", "least_change_taken_as_resolved": "0.65 eV"}, "hole barrier": {"bar": "missed, with an error in a change of substrate of 0.80 eV, against a bar of 0.40 and 1.71 for predicting no change", "least_change_taken_as_resolved": "0.8 eV"}}, "failed": {"a barrier's change between two metals on one substrate": "an error of 0.44 eV, against a bar of 0.40 and 0.38 for predicting no change", "work of separation": "an error in a change of 1.04 J/m², against a bar of 0.45 and 0.54 for predicting no change"}}, "known_limit": "Against measurements of liquid metals on crystals with a gap, this method's works of separation did worse than predicting no change. They are those of ideal, clean faces, and can be many times the measured ones, above all on diamond, SiC and nitrides.", "warnings": ["The 4f electrons of Nd are held in the core, as for a trivalent atom, by pslibrary's PAW files with an added f projector that was set by agreement with VASP.", "Nothing tests how far the two crystals would react in time, or whether this interface could be grown. Other faces, endings or oxygen contents can give very different values."], "caution": "Some of these results are doubtful; see the notes after them.", "substrate": {"formula": "CaSb2O6", "space_group": "P-31m", "lattice_lengths_A": [5.253, 5.253, 4.989], "face": "(11-20)", "cells_in_the_ending": 1, "outer_planes_before_relaxing": "O₃, CaSb₂ at 1.0 Å, O₃ at 1.8 Å, O₃ at 2.7 Å", "on_the_relaxed_bare_face": "each element's outermost atom lies at a depth of 0.0 Å for O, 0.9 Å for Ca and 1.0 Å for Sb", "hse06_gap_eV": 4.8, "r2scan_rvv10_gap_without_spin_orbit_coupling_eV": 3.64, "spin_orbit_coupling_included": true, "bare_ionisation_energy_eV": 9.18, "bare_electron_affinity_eV": 4.38}, "film": {"formula": "NdB6", "space_group": "Pm-3m", "lattice_lengths_A": [4.124, 4.124, 4.124], "face": "(111)", "cells_in_the_ending": 1, "outer_planes_before_relaxing": "B₃, Nd at 0.5 Å, B₃ at 1.0 Å, B₃ at 2.4 Å", "on_the_relaxed_bare_face": "each element's outermost atom lies at a depth of 0.0 Å for B and 0.5 Å for Nd", "note": "The lattice lengths are the unstrained crystal's, and the bare levels the strained film's.", "bare_work_function_eV": 4.03}, "fit": "3 cells of NdB₆(111) on 2 of CaSb₂O₆(11-20), with [11-2] along [0001], in 90.8 Å² and 231 atoms; the film is strained by +4.0% and −1.2% in the plane and −0.7% along its normal", "values": {"electron_barrier_eV": 0.78, "hole_barrier_eV": 4.02, "work_of_separation_J_per_m2": 2.25, "shortest_distance_across_A": 1.39, "interface_dipole_eV": -1.13}, "standard_errors": {}, "definitions": {"electron_barrier_eV": "The substrate's conduction edge less the Fermi level.", "hole_barrier_eV": "The Fermi level less the substrate's valence edge.", "work_of_separation_J_per_m2": "The energy to part the interface into two relaxed slabs, with the film still strained.", "shortest_distance_across_A": "The shortest distance between an atom of the substrate and one of the film.", "interface_dipole_eV": "How far joining raises the film's levels against the substrate's, from where a common vacuum level puts them."}, "search": ["the learned potential PET-MAD, with D3's dispersion, relaxed 32 placings, and has a work of separation of 2.45 J/m² for this one", "CaSb₂O₆ ends, before relaxing and in one cell of its face, in O₃, CaSb₂ at 1.0 Å, O₃ at 1.8 Å, O₃ at 2.7 Å", "NdB₆ ends, before relaxing and in one cell of its face, in B₃, Nd at 0.5 Å, B₃ at 1.0 Å, B₃ at 2.4 Å", "the potential has no spin, and was given La in place of Nd"], "other_endings": [], "bonding": "shortest distance across 1.39 Å (B–O, the film's atom first); contacts within 1.17 times their covalent radii and 0.7 Å of both atoms' shortest: B–O 6.6 per nm² at 1.39–1.43 Å, B–Sb 2.2 per nm² at 2.33–2.35 Å, Nd–Sb 2.2 per nm² at 3.26–3.28 Å", "structure": {"cell_A": [[-9.979, 0.0, 0.0], [-4.989, -9.098, 0.0], [0.0, 0.0, 43.2]], "symbols": "O O O Ca Sb Sb O O O O O O Ca Sb Sb O O O O O O Ca Sb Sb O O O O O O Ca Sb Sb O O O O O O Ca Sb Sb O O O O O O Ca Sb Sb O O O O O O Ca Sb Sb O O O O O O Ca Sb Sb O O O O O O Ca Sb Sb O O O O O O Ca Sb Sb O O O O O O Ca Sb Sb O O O O O O Ca Sb Sb O O O O O O Ca Sb Sb O O O O O O Ca Sb Sb O O O B B B Nd B B B B B B Nd B B B B B B Nd B B B B B B Nd B B B B B B Nd B B B B B B Nd B B B B B B Nd B B B B B B Nd B B B B B B Nd B B B B B B Nd B B B B B B Nd B B B B B B Nd B B B B B B Nd B B B B B B Nd B B B B B B Nd B B B", "substrate_atoms": 126, "positions_from_the_learned_potential_A": [[-8.57, -7.45, 6.78], [-8.57, -1.65, 6.78], [-8.77, -4.55, 7.01], [-9.84, -0.0, 7.74], [-7.79, -3.01, 7.76], [-7.79, -6.09, 7.76], [-6.54, -4.55, 8.22], [-6.46, -1.76, 8.68], [-6.46, -7.34, 8.68], [-8.65, -2.9, 9.52], [-8.65, -6.2, 9.53], [-8.58, -0.0, 9.7], [-10.07, -4.55, 10.39], [-7.48, -7.58, 10.38], [-7.48, -1.52, 10.38], [-6.38, -0.0, 11.05], [-6.39, -6.22, 11.36], [-6.39, -2.88, 11.36], [-8.58, -7.42, 12.05], [-8.58, -1.67, 12.05], [-8.58, -4.55, 12.33], [-9.98, -0.0, 13.02], [-7.48, -3.03, 13.02], [-7.48, -6.07, 13.02], [-6.39, -4.55, 13.71], [-6.39, -1.67, 13.99], [-6.39, -7.42, 13.99], [-8.58, -2.88, 14.68], [-8.58, -6.22, 14.68], [-8.58, -0.0, 14.95], [-9.98, -4.55, 15.65], [-7.48, -7.58, 15.65], [-7.48, -1.52, 15.65], [-6.39, -0.0, 16.34], [-6.39, -6.22, 16.61], [-6.39, -2.88, 16.61], [-8.58, -7.42, 17.31], [-8.58, -1.67, 17.31], [-8.58, -4.55, 17.58], [-9.98, -0.0, 18.27], [-7.48, -3.03, 18.27], [-7.48, -6.07, 18.27], [-6.39, -4.55, 18.97], [-6.38, -1.69, 19.27], [-6.39, -7.4, 19.27], [-8.56, -2.87, 19.97], [-8.59, -6.19, 19.94], [-13.56, -9.08, 20.29], [-9.98, -4.54, 20.92], [-7.53, -7.57, 20.88], [-7.46, -1.53, 20.93], [-11.34, -9.09, 21.56], [-6.44, -6.31, 22.0], [-6.38, -2.83, 22.01], [-8.65, -7.53, 22.49], [-8.5, -1.57, 22.64], [-8.45, -4.5, 22.76], [-5.0, -0.06, 23.33], [-7.53, -2.99, 23.68], [-7.65, -6.19, 23.62], [-6.11, -4.41, 24.46], [-6.04, -1.67, 24.6], [-6.1, -7.59, 24.49], [-13.56, -7.45, 6.78], [-3.58, -1.65, 6.78], [-3.78, -4.55, 7.01], [-4.85, -0.0, 7.74], [-2.8, -3.01, 7.76], [-12.78, -6.09, 7.76], [-11.53, -4.55, 8.22], [-1.47, -1.76, 8.68], [-11.45, -7.34, 8.68], [-3.66, -2.9, 9.52], [-3.66, -6.2, 9.53], [-3.59, -0.0, 9.7], [-5.08, -4.55, 10.39], [-12.47, -7.58, 10.38], [-2.49, -1.52, 10.38], [-1.39, -0.0, 11.05], [-11.38, -6.22, 11.36], [-11.38, -2.88, 11.36], [-13.56, -7.42, 12.05], [-3.59, -1.67, 12.05], [-3.59, -4.55, 12.33], [-4.99, -0.0, 13.02], [-2.49, -3.03, 13.02], [-12.47, -6.07, 13.02], [-11.38, -4.55, 13.71], [-1.4, -1.67, 13.99], [-11.38, -7.42, 13.99], [-3.59, -2.88, 14.68], [-3.59, -6.22, 14.68], [-3.59, -0.0, 14.95], [-4.99, -4.55, 15.65], [-12.47, -7.58, 15.65], [-2.49, -1.52, 15.65], [-1.4, -0.0, 16.34], [-11.38, -6.22, 16.61], [-11.38, -2.88, 16.61], [-13.56, -7.42, 17.31], [-3.59, -1.67, 17.31], [-3.59, -4.55, 17.58], [-4.99, -0.0, 18.27], [-2.49, -3.03, 18.27], [-12.47, -6.07, 18.27], [-11.38, -4.55, 18.97], [-1.39, -1.7, 19.26], [-11.36, -7.4, 19.27], [-3.58, -2.93, 19.96], [-3.56, -6.2, 19.98], [-3.61, -0.01, 20.16], [-5.04, -4.58, 20.98], [-12.42, -7.55, 20.93], [-2.54, -1.53, 20.86], [-1.46, -0.01, 21.49], [-11.37, -6.23, 22.0], [-11.34, -2.77, 21.98], [-13.49, -7.46, 22.61], [-3.61, -1.66, 22.51], [-3.44, -4.54, 22.91], [-5.0, -9.01, 23.09], [-2.51, -2.95, 23.58], [-12.46, -6.15, 23.7], [-11.04, -4.78, 24.51], [-10.13, -0.87, 25.13], [-11.04, -7.54, 24.57], [-9.06, -5.33, 36.42], [-9.06, -0.89, 36.42], [-2.68, -3.11, 36.42], [-1.9, -0.08, 36.02], [-9.72, -3.98, 35.72], [-9.73, -2.23, 35.72], [-11.21, -3.11, 35.7], [-10.7, -2.23, 34.23], [-10.7, -3.99, 34.23], [-9.21, -3.1, 34.25], [-8.51, -6.15, 33.66], [-1.37, -0.97, 33.27], [-6.35, -8.28, 33.27], [-2.87, -0.07, 33.27], [-7.35, -8.28, 31.83], [-2.37, -0.97, 31.83], [-0.86, -0.09, 31.84], [-10.16, -3.11, 31.32], [-7.98, -7.03, 30.86], [-3.01, -2.22, 30.87], [-9.5, -0.08, 30.85], [-9.0, -5.25, 29.44], [-8.99, -0.98, 29.43], [-2.5, -3.13, 29.46], [-1.81, -0.1, 28.94], [-9.64, -4.02, 28.46], [-9.63, -2.22, 28.47], [-11.14, -3.14, 28.49], [-10.69, -2.24, 27.09], [-10.63, -3.99, 27.01], [-9.11, -3.1, 27.03], [-3.48, -3.01, 26.73], [-1.23, -1.03, 25.98], [-6.45, -7.95, 25.76], [-2.63, -0.05, 26.16], [-4.07, -2.29, 36.42], [-9.06, -6.95, 36.42], [-7.67, -0.08, 36.42], [-11.88, -6.14, 36.02], [-4.74, -0.95, 35.72], [-9.73, -8.3, 35.72], [-6.22, -0.08, 35.7], [-10.7, -8.29, 34.23], [-5.71, -0.96, 34.23], [-4.22, -0.07, 34.25], [-3.52, -3.12, 33.66], [-11.35, -7.04, 33.27], [-11.34, -5.25, 33.27], [-12.85, -6.14, 33.27], [-12.34, -5.25, 31.83], [-12.34, -7.03, 31.83], [-10.84, -6.15, 31.84], [-5.17, -0.08, 31.32], [-3.01, -4.02, 30.86], [-12.99, -8.27, 30.86], [-9.5, -6.15, 30.86], [-4.0, -2.21, 29.45], [-8.99, -7.04, 29.44], [-7.48, -0.07, 29.44], [-11.8, -6.17, 28.89], [-4.63, -0.97, 28.5], [-9.61, -8.28, 28.48], [-6.13, -0.07, 28.48], [-10.6, -8.3, 27.04], [-5.61, -0.97, 27.06], [-4.05, -0.09, 27.03], [-8.5, -0.12, 26.66], [-11.35, -7.3, 25.9], [-11.37, -4.99, 25.86], [-12.68, -6.16, 26.03], [-14.05, -8.36, 36.42], [-4.08, -3.92, 36.42], [-7.67, -6.15, 36.42], [-6.89, -3.11, 36.02], [-4.74, -7.02, 35.72], [-4.74, -5.26, 35.72], [-6.22, -6.14, 35.7], [-5.71, -5.26, 34.23], [-5.71, -7.02, 34.23], [-4.22, -6.14, 34.25], [-8.51, -0.09, 33.66], [-6.36, -4.01, 33.27], [-6.35, -2.21, 33.27], [-7.86, -3.1, 33.27], [-7.35, -2.22, 31.83], [-7.35, -4.0, 31.83], [-5.85, -3.12, 31.84], [-5.17, -6.15, 31.32], [-7.99, -0.97, 30.86], [-7.99, -5.24, 30.86], [-4.52, -3.12, 30.86], [-13.99, -8.27, 29.41], [-4.01, -4.01, 29.43], [-7.48, -6.13, 29.43], [-6.8, -3.12, 28.87], [-4.66, -7.04, 28.42], [-4.65, -5.23, 28.43], [-6.16, -6.13, 28.42], [-5.63, -5.25, 26.96], [-5.65, -7.01, 26.99], [-4.11, -6.13, 26.98], [-8.55, -6.16, 26.74], [-6.4, -4.23, 25.81], [-6.37, -1.95, 25.91], [-7.71, -3.07, 26.04]], "relaxed_positions_A": [[-8.57, -7.45, 6.78], [-8.57, -1.65, 6.78], [-8.77, -4.55, 7.01], [-9.84, -0.0, 7.74], [-7.79, -3.01, 7.76], [-7.79, -6.09, 7.76], [-6.54, -4.55, 8.22], [-6.46, -1.76, 8.68], [-6.46, -7.34, 8.68], [-8.65, -2.9, 9.52], [-8.65, -6.2, 9.53], [-8.58, -0.0, 9.7], [-10.07, -4.55, 10.39], [-7.48, -7.58, 10.38], [-7.48, -1.52, 10.38], [-6.38, -0.0, 11.05], [-6.39, -6.22, 11.36], [-6.39, -2.88, 11.36], [-8.58, -7.42, 12.05], [-8.58, -1.67, 12.05], [-8.58, -4.55, 12.33], [-9.98, 0.0, 13.02], [-7.48, -3.03, 13.02], [-7.48, -6.07, 13.02], [-6.39, -4.55, 13.71], [-6.39, -1.67, 13.99], [-6.39, -7.42, 13.99], [-8.58, -2.88, 14.68], [-8.58, -6.22, 14.68], [-8.58, 0.0, 14.95], [-9.98, -4.55, 15.65], [-7.48, -7.58, 15.65], [-7.48, -1.52, 15.65], [-6.39, 0.0, 16.34], [-6.39, -6.22, 16.61], [-6.39, -2.88, 16.61], [-8.58, -7.42, 17.31], [-8.58, -1.67, 17.31], [-8.58, -4.55, 17.58], [-9.98, 0.0, 18.27], [-7.48, -3.03, 18.27], [-7.48, -6.07, 18.27], [-6.39, -4.55, 18.97], [-6.37, -1.69, 19.24], [-6.39, -7.39, 19.25], [-8.56, -2.87, 19.95], [-8.59, -6.2, 19.92], [-13.53, -9.1, 20.24], [-9.97, -4.53, 20.96], [-7.53, -7.56, 20.88], [-7.44, -1.54, 20.92], [-11.32, -9.1, 21.53], [-6.45, -6.3, 21.99], [-6.37, -2.85, 21.95], [-8.64, -7.53, 22.48], [-8.49, -1.58, 22.6], [-8.43, -4.52, 22.72], [-4.99, -0.05, 23.35], [-7.51, -3.01, 23.64], [-7.65, -6.21, 23.64], [-6.14, -4.48, 24.44], [-5.95, -1.72, 24.56], [-6.16, -7.58, 24.41], [-13.56, -7.45, 6.78], [-3.58, -1.65, 6.78], [-3.78, -4.55, 7.01], [-4.85, -0.0, 7.74], [-2.8, -3.01, 7.76], [-12.78, -6.09, 7.76], [-11.53, -4.55, 8.22], [-1.47, -1.76, 8.68], [-11.45, -7.34, 8.68], [-3.66, -2.9, 9.52], [-3.66, -6.2, 9.53], [-3.59, -0.0, 9.7], [-5.08, -4.55, 10.39], [-12.47, -7.58, 10.38], [-2.49, -1.52, 10.38], [-1.39, -0.0, 11.05], [-11.38, -6.22, 11.36], [-11.38, -2.88, 11.36], [-13.56, -7.42, 12.05], [-3.59, -1.67, 12.05], [-3.59, -4.55, 12.33], [-4.99, 0.0, 13.02], [-2.49, -3.03, 13.02], [-12.47, -6.07, 13.02], [-11.38, -4.55, 13.71], [-1.4, -1.67, 13.99], [-11.38, -7.42, 13.99], [-3.59, -2.88, 14.68], [-3.59, -6.22, 14.68], [-3.59, 0.0, 14.95], [-4.99, -4.55, 15.65], [-12.47, -7.58, 15.65], [-2.49, -1.52, 15.65], [-1.4, 0.0, 16.34], [-11.38, -6.22, 16.61], [-11.38, -2.88, 16.61], [-13.56, -7.42, 17.31], [-3.59, -1.67, 17.31], [-3.59, -4.55, 17.58], [-4.99, 0.0, 18.27], [-2.49, -3.03, 18.27], [-12.47, -6.07, 18.27], [-11.38, -4.55, 18.97], [-1.39, -1.7, 19.25], [-11.36, -7.4, 19.23], [-3.58, -2.92, 19.94], [-3.56, -6.22, 19.95], [-3.59, -0.01, 20.13], [-5.04, -4.6, 20.98], [-12.41, -7.56, 20.91], [-2.53, -1.52, 20.86], [-1.44, -0.01, 21.46], [-11.36, -6.25, 21.96], [-11.35, -2.76, 22.0], [-13.49, -7.49, 22.57], [-3.63, -1.66, 22.48], [-3.44, -4.58, 22.79], [-5.0, -9.04, 23.1], [-2.59, -2.99, 23.56], [-12.46, -6.17, 23.67], [-11.09, -4.74, 24.44], [-10.08, -0.73, 25.18], [-11.02, -7.52, 24.56], [-9.11, -5.32, 36.35], [-9.11, -0.88, 36.36], [-2.73, -3.1, 36.35], [-1.95, -0.07, 35.95], [-9.77, -3.98, 35.65], [-9.78, -2.22, 35.66], [-11.26, -3.1, 35.63], [-10.75, -2.22, 34.16], [-10.74, -3.98, 34.16], [-9.26, -3.1, 34.18], [-8.56, -6.15, 33.6], [-1.41, -0.97, 33.21], [-6.4, -8.27, 33.2], [-2.92, -0.06, 33.2], [-7.39, -8.27, 31.76], [-2.41, -0.96, 31.76], [-0.91, -0.08, 31.77], [-10.21, -3.1, 31.25], [-8.01, -7.02, 30.84], [-3.03, -2.22, 30.85], [-9.54, -0.07, 30.81], [-9.02, -5.26, 29.39], [-9.02, -0.97, 29.39], [-2.5, -3.12, 29.43], [-1.85, -0.1, 28.94], [-9.63, -4.03, 28.42], [-9.62, -2.22, 28.45], [-11.14, -3.13, 28.46], [-10.69, -2.23, 27.07], [-10.64, -4.0, 26.96], [-9.1, -3.11, 26.99], [-3.37, -2.86, 26.75], [-1.23, -0.97, 26.0], [-6.48, -7.9, 25.72], [-2.63, -0.01, 26.15], [-4.12, -2.29, 36.35], [-9.11, -6.95, 36.36], [-7.72, -0.07, 36.35], [-11.93, -6.13, 35.95], [-4.78, -0.94, 35.65], [-9.78, -8.29, 35.66], [-6.27, -0.07, 35.63], [-10.75, -8.28, 34.16], [-5.76, -0.95, 34.16], [-4.27, -0.06, 34.18], [-3.57, -3.11, 33.6], [-11.39, -7.03, 33.21], [-11.39, -5.24, 33.2], [-12.9, -6.13, 33.2], [-12.38, -5.24, 31.76], [-12.39, -7.03, 31.76], [-10.89, -6.14, 31.77], [-5.22, -0.07, 31.25], [-3.04, -4.0, 30.84], [-13.02, -8.27, 30.83], [-9.54, -6.13, 30.82], [-4.03, -2.21, 29.41], [-9.01, -7.03, 29.42], [-7.5, -0.07, 29.41], [-11.82, -6.19, 28.87], [-4.63, -0.96, 28.48], [-9.62, -8.28, 28.48], [-6.15, -0.07, 28.46], [-10.62, -8.27, 27.03], [-5.61, -0.95, 27.02], [-4.05, -0.06, 27.03], [-8.48, -0.14, 26.72], [-11.39, -7.27, 25.89], [-11.41, -4.97, 25.82], [-12.73, -6.14, 25.98], [-14.1, -8.35, 36.35], [-4.12, -3.91, 36.36], [-7.72, -6.14, 36.35], [-6.94, -3.1, 35.95], [-4.78, -7.01, 35.65], [-4.79, -5.25, 35.66], [-6.27, -6.13, 35.63], [-5.76, -5.25, 34.16], [-5.76, -7.02, 34.16], [-4.27, -6.13, 34.18], [-8.56, -0.08, 33.6], [-6.4, -4.0, 33.21], [-6.4, -2.2, 33.2], [-7.91, -3.1, 33.2], [-7.39, -2.21, 31.76], [-7.4, -3.99, 31.76], [-5.9, -3.11, 31.77], [-5.22, -6.14, 31.25], [-8.02, -0.95, 30.83], [-8.02, -5.24, 30.84], [-4.55, -3.12, 30.82], [-14.02, -8.27, 29.37], [-4.03, -4.0, 29.39], [-7.49, -6.13, 29.41], [-6.84, -3.11, 28.91], [-4.67, -7.03, 28.4], [-4.65, -5.22, 28.41], [-6.17, -6.12, 28.41], [-5.65, -5.19, 26.96], [-5.67, -6.96, 26.93], [-4.13, -6.11, 26.95], [-8.54, -6.22, 26.78], [-6.44, -4.23, 25.8], [-6.37, -1.93, 25.87], [-7.73, -3.04, 25.98]], "largest_force_eV_per_A": 0.068}, "notes_on_the_results": {"warnings": ["The joined cell has rearranged, moving an atom of O in CaSb₂O₆ by 1.8 Å, and another search could end elsewhere.", "The crystals have begun to react or mix, and the values include that. These atoms have lost at least half of their shortest bonds to their own crystal, and are bonded to the other: 1 O of CaSb₂O₆ (from Sb to B)."]}, "run_times": ["structure search with the learned potential PET-MAD and D3 (231 atoms): 707 s on 16 vCPUs (AMD EPYC).", "r²SCAN+rVV10 potentials and edges of a bulk crystal in our DFT code (9 atoms): 4 s on 16 vCPUs (AMD EPYC).", "HSE06 band edges of a bulk crystal in our DFT code (9 atoms): 10 s on 16 vCPUs (AMD EPYC).", "r²SCAN+rVV10 relaxation of a slab in our DFT code, 3 runs (105 to 231 atoms): 103 to 585 s each on 16 vCPUs (Intel Xeon).", "r²SCAN+rVV10 single point of a slab in our DFT code, 3 runs (105 to 231 atoms): 94 to 483 s each on 16 vCPUs (Intel Xeon)."]}